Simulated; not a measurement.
{"material": "Fm-3m Pb(110) on Pna2₁ ZnSiN₂(010)", "family": "metals on semiconductors and insulators", "design": {"substrate": "ZnSiN2", "film": "Pb", "fit": 1}, "method": "One abrupt interface between two stoichiometric slabs in vacuum, at 0 K, with the film strained to the substrate. Indices are on the axes of each space group's standard setting. Each crystal was relaxed beforehand in r²SCAN+rVV10 in VASP. The learned potential PET-MAD ranked its faces and endings, and with D3 chose the arrangement, and but for magnetic metals and some other magnets set the film's thinning and inner displacements and each slab's far face, which DFT holds as they are. r²SCAN+rVV10 in our DFT code (PAW, 480 eV, dipole correction) relaxed up to 6 Å on each side of the interface, and the same atoms of each slab alone, for up to three pairs of endings. The values are those of the pair with the highest work of separation less the cost of its two cuts, which is the potential's less what the bare slabs gain in DFT. Band edges are those of the unstrained bulk crystals in HSE06, plus any spin–orbit shift from r²SCAN in VASP, lined up by the atoms' potentials in each slab's middle, and followed to the interface along any field there.", "check_against_measurements": {"summary": "The barriers were compared with published measurements on 249 pairs, whatever face was measured and with a pair's two barriers related by its measured gap, and were 0.45 eV off for electrons and 0.53 for holes (root mean square), with the largest misses on wide gaps. Their differences between two substrates under one metal beat predicting none, though for electrons only narrowly without the gaps of over 5 eV, but those between two metals on one substrate didn't: they were 0.44 eV off against 0.38, though 70% of those measured at 0.2 eV or more had the right sign. The works were compared with those of 62 pairs, mostly from liquid drops on ceramics or glass and then raised by 28% (the median by which the solid metals' calculated surface energies exceed their liquids' measured surface tensions), and were 0.76 J/m² too high on average, most of all on nitrides, SiC and diamond, and their differences were worse than predicting none (1.04 against 0.54 J/m²). The dipole is unchecked. Where two metals' barriers were calculated to differ by 0.65 eV or more, the measured difference was typically a third of that, so a ranking of metals is the calculation's, and may not hold in real contacts. The 25 electron barriers that were calculated at 0.6 eV or less, with 1.5 eV or more for holes, were 0.5 eV too low on average. About a fifth of the library was added after this comparison: most of its magnets, ordered alloys and semimetals, every crystal of over 24 atoms, and those with Pr, Nd or a noble gas. Eleven electron barriers with those metals, seven of them Cr's, were then 0.77 eV off, or 0.43 without Cr on BN, which was 2.2 eV too low. Three more were stopped unfinished.", "properties": {"electron barrier": {"bar": "missed, with an error in a change of substrate of 0.63 eV, against a bar of 0.40 and 1.31 for predicting no change", "least_change_taken_as_resolved": "0.65 eV"}, "hole barrier": {"bar": "missed, with an error in a change of substrate of 0.80 eV, against a bar of 0.40 and 1.71 for predicting no change", "least_change_taken_as_resolved": "0.8 eV"}}, "failed": {"a barrier's change between two metals on one substrate": "an error of 0.44 eV, against a bar of 0.40 and 0.38 for predicting no change", "work of separation": "an error in a change of 1.04 J/m², against a bar of 0.45 and 0.54 for predicting no change"}}, "known_limit": "Against measurements of liquid metals on crystals with a gap, this method's works of separation did worse than predicting no change. They are those of ideal, clean faces, and can be many times the measured ones, above all on diamond, SiC and nitrides.", "warnings": ["Nothing tests how far the two crystals would react in time, or whether this interface could be grown. Other faces, endings or oxygen contents can give very different values."], "substrate": {"formula": "ZnSiN2", "space_group": "Pna2_1", "lattice_lengths_A": [5.229, 6.244, 5.019], "face": "(010)", "cells_in_the_ending": 1, "outer_planes_before_relaxing": "ZnSiN, N at 0.3 Å, ZnSiN at 1.7 Å, N at 1.9 Å", "on_the_relaxed_bare_face": "each element's outermost atom lies at a depth of 0.0 Å for N, 0.3 Å for Zn and 0.5 Å for Si", "hse06_gap_eV": 4.88, "r2scan_rvv10_gap_without_spin_orbit_coupling_eV": 3.86, "spin_orbit_coupling_included": true, "bare_ionisation_energy_eV": 7.28, "bare_electron_affinity_eV": 2.4}, "film": {"formula": "Pb", "space_group": "Fm-3m", "lattice_lengths_A": [4.963, 4.963, 4.963], "face": "(110)", "cells_in_the_ending": 1, "outer_planes_before_relaxing": "Pb, Pb at 1.8 Å", "note": "The lattice lengths are the unstrained crystal's, and the bare levels the strained film's.", "bare_work_function_eV": 3.76}, "fit": "3 cells of Pb(110) on 2 of ZnSiN₂(010), with [001] along [001], in 52.5 Å² and 117 atoms; the film is strained by +1.1% and −0.7% in the plane and −0.3% along its normal", "values": {"electron_barrier_eV": 2.42, "hole_barrier_eV": 2.46, "work_of_separation_J_per_m2": 0.82, "shortest_distance_across_A": 2.35, "interface_dipole_eV": -1.05}, "standard_errors": {}, "definitions": {"electron_barrier_eV": "The substrate's conduction edge less the Fermi level.", "hole_barrier_eV": "The Fermi level less the substrate's valence edge.", "work_of_separation_J_per_m2": "The energy to part the interface into two relaxed slabs, with the film still strained.", "shortest_distance_across_A": "The shortest distance between an atom of the substrate and one of the film.", "interface_dipole_eV": "How far joining raises the film's levels against the substrate's, from where a common vacuum level puts them."}, "search": ["the learned potential PET-MAD, with D3's dispersion, relaxed 32 placings of 2 pairs of endings, and has a work of separation of 0.83 J/m² for this one", "ZnSiN₂ ends, before relaxing and in one cell of its face, in ZnSiN, N at 0.3 Å, ZnSiN at 1.7 Å, N at 1.9 Å"], "other_endings": ["in the same DFT with ZnSiN₂ ending in another arrangement of the same planes, which ranks 0.08 J/m² behind: electron barrier 2.34 eV, hole barrier 2.54 eV, dipole −0.94 eV and work of separation 0.83 J/m², with a bare ionisation energy of 7.24 eV for ZnSiN₂ and Pb–N nearest across (its joined cell's furthest atom, of Pb, moved 0.79 Å)"], "bonding": "shortest distance across 2.35 Å (Pb–N, the film's atom first); contacts within 1.17 times their covalent radii and 0.7 Å of both atoms' shortest: Pb–N 3.8 per nm² at 2.35–2.37 Å, Pb–Si 3.8 per nm² at 2.73–2.83 Å", "structure": {"cell_A": [[5.019, 0.0, 0.0], [0.0, 10.458, 0.0], [0.0, 0.0, 43.2]], "symbols": "N Si Zn N N Zn Si N N Si Zn N N Zn Si N N Si Zn N N Zn Si N N Si Zn N N Zn Si N N Si Zn N N Zn Si N N Si Zn N N Zn Si N N Si Zn N N Zn Si N N Si Zn N N Zn Si N N Si Zn N N Zn Si N N Si Zn N N Zn Si N N Si Zn N N Zn Si N N Si Zn N N Zn Si N Pb Pb Pb Pb Pb Pb Pb Pb Pb Pb Pb Pb Pb Pb Pb Pb Pb Pb Pb Pb Pb", "substrate_atoms": 96, "positions_from_the_learned_potential_A": [[3.02, 2.12, 6.61], [2.42, 0.68, 7.12], [4.9, 2.08, 6.91], [0.8, 0.33, 7.01], [3.3, 4.92, 8.2], [2.5, 3.09, 8.3], [0.02, 4.84, 8.37], [0.48, 3.18, 8.54], [0.47, 0.56, 9.78], [5.01, 2.24, 9.94], [2.51, 0.45, 9.98], [3.27, 2.33, 10.09], [0.77, 2.91, 11.34], [5.02, 4.79, 11.5], [2.5, 2.99, 11.49], [2.99, 4.67, 11.66], [2.99, 2.05, 12.89], [2.51, 0.38, 13.06], [0.0, 2.18, 13.06], [0.77, 0.29, 13.22], [3.28, 4.94, 14.45], [2.51, 3.05, 14.61], [5.02, 4.85, 14.62], [0.48, 3.18, 14.79], [0.48, 0.56, 16.01], [5.02, 2.23, 16.18], [2.51, 0.44, 16.18], [3.28, 2.32, 16.34], [0.77, 2.91, 17.58], [0.0, 4.79, 17.74], [2.51, 2.99, 17.74], [2.99, 4.67, 17.91], [2.99, 2.05, 19.14], [2.51, 0.38, 19.31], [5.02, 2.18, 19.3], [0.77, 0.3, 19.46], [3.28, 4.92, 20.68], [2.51, 3.04, 20.86], [5.01, 4.84, 20.84], [0.47, 3.16, 21.03], [0.48, 0.57, 22.28], [0.01, 2.24, 22.46], [2.5, 0.46, 22.52], [3.29, 2.32, 22.66], [0.79, 2.98, 23.8], [4.95, 4.73, 23.88], [2.46, 3.2, 23.89], [3.02, 4.79, 24.05], [3.02, 7.35, 6.61], [2.42, 5.9, 7.12], [4.9, 7.31, 6.91], [0.8, 5.56, 7.01], [3.3, 10.15, 8.2], [2.5, 8.32, 8.3], [0.02, 10.07, 8.37], [0.48, 8.41, 8.54], [0.47, 5.79, 9.78], [5.01, 7.47, 9.94], [2.51, 5.68, 9.98], [3.27, 7.56, 10.09], [0.77, 8.14, 11.34], [5.02, 10.02, 11.5], [2.5, 8.22, 11.49], [2.99, 9.89, 11.66], [2.99, 7.28, 12.89], [2.51, 5.61, 13.06], [0.0, 7.41, 13.06], [0.77, 5.52, 13.22], [3.28, 10.17, 14.45], [2.51, 8.28, 14.61], [5.02, 10.08, 14.62], [0.48, 8.41, 14.79], [0.48, 5.79, 16.01], [5.02, 7.46, 16.18], [2.51, 5.67, 16.18], [3.28, 7.55, 16.34], [0.77, 8.13, 17.58], [0.0, 10.02, 17.74], [2.51, 8.22, 17.74], [2.99, 9.89, 17.91], [2.99, 7.28, 19.13], [2.5, 5.61, 19.29], [5.02, 7.4, 19.29], [0.77, 5.52, 19.45], [3.27, 10.19, 20.73], [2.51, 8.31, 20.82], [5.01, 10.09, 20.86], [0.47, 8.41, 20.99], [0.49, 5.79, 22.23], [0.01, 7.45, 22.39], [2.5, 5.7, 22.37], [3.3, 7.54, 22.53], [0.79, 8.16, 23.75], [4.93, 9.89, 23.86], [2.47, 8.27, 23.85], [3.03, 9.86, 24.17], [2.71, 10.02, 36.59], [0.2, 1.31, 35.12], [2.71, 10.02, 33.29], [0.2, 1.3, 31.57], [2.72, 9.91, 29.95], [0.25, 1.25, 28.11], [2.68, 9.98, 26.5], [2.71, 3.04, 36.59], [0.2, 4.79, 35.12], [2.71, 3.04, 33.29], [0.2, 4.78, 31.57], [2.71, 3.13, 29.75], [0.28, 4.91, 27.55], [2.84, 2.66, 26.57], [2.71, 6.53, 36.59], [0.2, 8.28, 35.12], [2.71, 6.53, 33.29], [0.2, 8.27, 31.57], [2.69, 6.51, 29.63], [0.14, 8.27, 27.94], [2.71, 6.28, 25.86]], "relaxed_positions_A": [[3.02, 2.12, 6.61], [2.42, 0.68, 7.12], [4.9, 2.08, 6.91], [0.8, 0.33, 7.01], [3.3, 4.92, 8.2], [2.5, 3.09, 8.3], [0.02, 4.84, 8.37], [0.48, 3.18, 8.54], [0.47, 0.56, 9.78], [5.01, 2.24, 9.94], [2.51, 0.45, 9.98], [3.27, 2.33, 10.09], [0.77, 2.91, 11.34], [5.02, 4.79, 11.5], [2.5, 2.99, 11.49], [2.99, 4.67, 11.66], [2.99, 2.05, 12.89], [2.51, 0.38, 13.06], [0.0, 2.18, 13.06], [0.77, 0.29, 13.22], [3.28, 4.94, 14.45], [2.51, 3.05, 14.61], [5.02, 4.85, 14.62], [0.48, 3.18, 14.79], [0.48, 0.56, 16.01], [5.02, 2.23, 16.18], [2.51, 0.44, 16.18], [3.28, 2.32, 16.34], [0.77, 2.91, 17.58], [0.0, 4.79, 17.74], [2.51, 2.99, 17.74], [2.99, 4.67, 17.91], [2.98, 2.05, 19.14], [2.51, 0.38, 19.31], [5.02, 2.18, 19.3], [0.77, 0.3, 19.47], [3.28, 4.91, 20.68], [2.51, 3.03, 20.88], [5.01, 4.83, 20.84], [0.46, 3.16, 21.03], [0.48, 0.56, 22.28], [0.01, 2.24, 22.47], [2.5, 0.45, 22.53], [3.29, 2.32, 22.66], [0.79, 2.97, 23.81], [4.94, 4.73, 23.86], [2.47, 3.18, 23.93], [3.01, 4.79, 24.08], [3.02, 7.35, 6.61], [2.42, 5.9, 7.12], [4.9, 7.31, 6.91], [0.8, 5.56, 7.01], [3.3, 10.15, 8.2], [2.5, 8.32, 8.3], [0.02, 10.07, 8.37], [0.48, 8.41, 8.54], [0.47, 5.79, 9.78], [5.01, 7.47, 9.94], [2.51, 5.68, 9.98], [3.27, 7.56, 10.09], [0.77, 8.14, 11.34], [5.02, 10.02, 11.5], [2.5, 8.22, 11.49], [2.99, 9.89, 11.66], [2.99, 7.28, 12.89], [2.51, 5.61, 13.06], [0.0, 7.41, 13.06], [0.77, 5.52, 13.22], [3.28, 10.17, 14.45], [2.51, 8.28, 14.61], [5.02, 10.08, 14.62], [0.48, 8.41, 14.79], [0.48, 5.79, 16.01], [5.02, 7.46, 16.18], [2.51, 5.67, 16.18], [3.28, 7.55, 16.34], [0.77, 8.13, 17.58], [0.0, 10.02, 17.74], [2.51, 8.22, 17.74], [2.99, 9.89, 17.91], [2.98, 7.28, 19.13], [2.5, 5.6, 19.29], [5.01, 7.4, 19.29], [0.77, 5.52, 19.45], [3.27, 10.19, 20.73], [2.5, 8.3, 20.83], [5.01, 10.09, 20.86], [0.47, 8.41, 21.0], [0.48, 5.79, 22.22], [0.0, 7.45, 22.4], [2.5, 5.69, 22.38], [3.29, 7.54, 22.54], [0.78, 8.13, 23.77], [4.92, 9.89, 23.85], [2.46, 8.24, 23.89], [3.01, 9.84, 24.18], [2.76, 10.13, 36.46], [0.25, 1.42, 34.99], [2.76, 10.13, 33.16], [0.25, 1.41, 31.44], [2.81, 9.99, 29.91], [0.28, 1.23, 28.06], [2.72, 9.99, 26.51], [2.76, 3.16, 36.46], [0.25, 4.91, 34.99], [2.76, 3.16, 33.16], [0.25, 4.9, 31.44], [2.73, 3.15, 29.74], [0.31, 4.87, 27.58], [2.89, 2.64, 26.57], [2.76, 6.64, 36.46], [0.25, 8.39, 34.99], [2.76, 6.65, 33.16], [0.25, 8.38, 31.44], [2.75, 6.52, 29.65], [0.19, 8.28, 27.88], [2.78, 6.28, 25.91]], "largest_force_eV_per_A": 0.045}, "run_times": ["structure search with the learned potential PET-MAD and D3 (117 atoms): 258 s on 16 vCPUs (AMD EPYC).", "r²SCAN+rVV10 potentials and edges of a bulk crystal in our DFT code (16 atoms): 5 s on 16 vCPUs (AMD EPYC).", "HSE06 band edges of a bulk crystal in our DFT code (16 atoms): 12 s on 16 vCPUs (Intel Xeon).", "r²SCAN+rVV10 relaxation of a slab in our DFT code, 5 runs (21 to 117 atoms): 19 to 296 s each on 16 vCPUs (AMD EPYC, Intel Xeon).", "r²SCAN+rVV10 single point of a slab in our DFT code, 5 runs (21 to 117 atoms): 41 to 240 s each on 16 vCPUs (Intel Xeon)."]}